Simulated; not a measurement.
{"material": "F-43m ZnTe(110) on P2₁/m TiS₃(001)", "family": "junctions of semiconductors and insulators", "design": {"substrate": "TiS3", "film": "ZnTe", "fit": 1}, "method": "One abrupt interface between two stoichiometric slabs in vacuum, at 0 K, with the film strained to the substrate. Indices are on the axes of each space group's standard setting. Each crystal was relaxed beforehand in r²SCAN+rVV10 in VASP. The learned potential PET-MAD ranked its faces and endings, and with D3 chose the arrangement, and but for magnetic metals and some other magnets set the film's thinning and inner displacements and each slab's far face, which DFT holds as they are. r²SCAN+rVV10 in our DFT code (PAW, 480 eV, dipole correction) relaxed up to 6 Å on each side of the interface, and the same atoms of each slab alone, for up to three pairs of endings. The values are those of the pair with the highest work of separation less the cost of its two cuts, which is the potential's less what the bare slabs gain in DFT. Band edges are those of the unstrained bulk crystals in HSE06, plus any spin–orbit shift from r²SCAN in VASP, lined up by the atoms' potentials in each slab's middle, and followed to the interface along any field there.", "check_against_measurements": {"summary": "The valence offsets were compared with published measurements on 103 pairs, whatever face was measured, and the conduction offsets on 40, many of them derived from measured gaps. They were 0.91 and 0.93 eV off (root mean square). Half of the valence offsets were within 0.38 eV, but 19 missed by over 1 eV, and the worst by 3.9 eV. Sorted afterwards, those with a face that is said to be made neutral by a partly filled plane, or with a warning of a field, did no better than predicting no change, and those with a gap of over 6 eV were about 1.2 eV off. The work and the dipole are unchecked. About a fifth of the library was added after this comparison: most of its magnets, ordered alloys and semimetals, every crystal of over 24 atoms, and those with Pr, Nd or a noble gas.", "properties": {"valence offset": {"bar": "missed, with a mean error in a change of 0.92 eV, against a bar of 0.35 and 1.76 for predicting no change", "least_change_taken_as_resolved": "0.95 eV"}, "conduction offset": {"bar": "missed, with a mean error in a change of 0.70 eV, against a bar of 0.35 and 1.42 for predicting no change", "least_change_taken_as_resolved": "0.95 eV"}}}, "known_limit": "Our DFT code often warns that a k-mesh, which is shifted off Γ, lacks the crystal's symmetry. For 107 bulk crystals with that warning, the HSE06 gaps were within 0.1 eV of VASP's. Its effect on the slabs is untested.", "warnings": ["Nothing tests how far the two crystals would react in time, or whether this interface could be grown. Other faces, endings or oxygen contents can give very different values."], "substrate": {"formula": "TiS3", "space_group": "P2_1/m", "lattice_lengths_A": [4.988, 3.403, 8.81], "face": "(001)", "cells_in_the_ending": 1, "outer_planes_before_relaxing": "S₂, Ti at 1.5 Å, S at 2.4 Å", "on_the_relaxed_bare_face": "each element's outermost atom lies at a depth of 0.0 Å for S and 1.5 Å for Ti", "hse06_gap_eV": 1.09, "r2scan_rvv10_gap_without_spin_orbit_coupling_eV": 0.49, "spin_orbit_coupling_included": false, "bare_ionisation_energy_eV": 5.85, "bare_electron_affinity_eV": 4.76}, "film": {"formula": "ZnTe", "space_group": "F-43m", "lattice_lengths_A": [6.085, 6.085, 6.085], "face": "(110)", "cells_in_the_ending": 1, "outer_planes_before_relaxing": "ZnTe, ZnTe at 2.2 Å", "on_the_relaxed_bare_face": "each element's outermost atom lies at a depth of 0.0 Å for Te and 0.8 Å for Zn", "note": "The lattice lengths are the unstrained crystal's, and the bare levels the strained film's.", "hse06_gap_eV": 2.03, "r2scan_rvv10_gap_without_spin_orbit_coupling_eV": 1.83, "spin_orbit_coupling_included": true, "bare_ionisation_energy_eV": 5.35, "bare_electron_affinity_eV": 3.32}, "fit": "2 cells of ZnTe(110) on 3 of TiS₃(001), with [001] along [1-10], in 50.9 Å² and 108 atoms; the film is strained by +0.4% and −3.1% in the plane and +1.0% along its normal", "values": {"valence_offset_eV": 0.43, "conduction_offset_eV": 1.38, "work_of_separation_J_per_m2": 0.23, "shortest_distance_across_A": 3.7, "interface_dipole_eV": -0.06, "alignment": "staggered (type II), with the lower conduction edge in TiS₃ and the higher valence edge in ZnTe"}, "standard_errors": {}, "definitions": {"valence_offset_eV": "The film's valence edge less the substrate's.", "conduction_offset_eV": "The film's conduction edge less the substrate's.", "work_of_separation_J_per_m2": "The energy to part the interface into two relaxed slabs, with the film still strained.", "shortest_distance_across_A": "The shortest distance between an atom of the substrate and one of the film.", "interface_dipole_eV": "How far joining raises the film's levels against the substrate's, from where a common vacuum level puts them."}, "search": ["the learned potential PET-MAD, with D3's dispersion, relaxed 32 placings, and has a work of separation of 0.24 J/m² for this one", "TiS₃ ends, before relaxing and in one cell of its face, in S₂, Ti at 1.5 Å, S at 2.4 Å", "ZnTe ends, before relaxing and in one cell of its face, in ZnTe, ZnTe at 2.2 Å"], "other_endings": [], "bonding": "shortest distance across 3.70 Å (Te–S, the film's atom first); contacts within 1.17 times their covalent radii and 0.7 Å of both atoms' shortest: none", "structure": {"cell_A": [[3.403, 4.988, 0.0], [-6.806, 4.988, 0.0], [0.0, 0.0, 57.6]], "symbols": "S S Ti S S Ti S S S S Ti S S Ti S S S S Ti S S Ti S S S S Ti S S Ti S S S S Ti S S Ti S S S S Ti S S Ti S S S S Ti S S Ti S S S S Ti S S Ti S S S S Ti S S Ti S S Zn Te Zn Te Zn Te Zn Te Zn Te Zn Te Zn Te Zn Te Zn Te Zn Te Zn Te Zn Te Zn Te Zn Te Zn Te Zn Te Zn Te Zn Te", "substrate_atoms": 72, "positions_from_the_learned_potential_A": [[-5.95, 4.88, 6.74], [-2.56, 6.91, 6.74], [-0.85, 5.89, 8.24], [-4.25, 3.4, 9.14], [-2.55, 5.89, 10.0], [-2.55, 8.38, 10.9], [-0.85, 7.36, 12.39], [-4.25, 4.4, 12.41], [-2.55, 6.02, 15.45], [-2.55, 8.05, 15.47], [-0.85, 7.02, 16.96], [-4.25, 4.53, 17.86], [-2.55, 7.02, 18.74], [-5.96, 4.53, 19.63], [-4.25, 3.51, 21.12], [-0.85, 5.53, 21.15], [-2.55, 7.16, 24.18], [-2.55, 9.18, 24.21], [-4.25, 3.17, 25.7], [-0.85, 5.67, 26.59], [-2.55, 8.16, 27.46], [-2.55, 5.66, 28.35], [-4.26, 4.64, 29.83], [-0.86, 6.67, 29.87], [0.86, 4.88, 6.74], [0.84, 1.92, 6.74], [-4.25, 5.89, 8.24], [-4.25, 8.39, 9.14], [-5.95, 5.89, 10.0], [0.85, 3.39, 10.9], [-4.25, 7.36, 12.39], [2.55, 4.4, 12.41], [-5.96, 6.02, 15.45], [0.85, 3.06, 15.47], [-4.25, 7.02, 16.96], [2.55, 4.53, 17.86], [0.85, 2.03, 18.74], [0.85, 4.53, 19.63], [-4.25, 8.49, 21.12], [-4.25, 5.53, 21.15], [0.85, 2.17, 24.18], [0.85, 4.2, 24.21], [-4.25, 8.16, 25.7], [-4.25, 5.67, 26.59], [0.85, 3.17, 27.46], [-5.96, 5.67, 28.36], [2.55, 4.65, 29.87], [-4.24, 6.68, 29.85], [-2.55, 4.88, 6.74], [-2.56, 1.92, 6.74], [-0.85, 0.9, 8.24], [-0.85, 3.4, 9.14], [0.85, 5.89, 10.0], [-2.55, 3.39, 10.9], [-0.85, 2.37, 12.39], [-0.85, 4.4, 12.41], [0.85, 6.02, 15.45], [-2.55, 3.06, 15.47], [-0.85, 2.03, 16.96], [-0.85, 4.53, 17.86], [-2.55, 2.03, 18.74], [-2.55, 4.53, 19.63], [-0.85, 3.51, 21.12], [2.55, 5.53, 21.15], [-2.55, 2.17, 24.18], [-2.55, 4.2, 24.21], [-0.85, 3.17, 25.7], [-0.85, 0.67, 26.59], [-2.55, 3.17, 27.46], [0.85, 5.66, 28.36], [-0.83, 4.64, 29.85], [-0.86, 1.69, 29.84], [-3.51, 5.97, 50.11], [-5.94, 6.22, 50.86], [-6.64, 5.14, 48.57], [-2.44, 7.61, 48.45], [-3.25, 6.35, 46.29], [-5.86, 6.34, 46.34], [-6.64, 5.11, 44.15], [-2.44, 7.6, 44.15], [-3.24, 6.36, 41.97], [-5.84, 6.35, 41.97], [-6.64, 5.11, 39.8], [-2.44, 7.6, 39.8], [-3.25, 6.35, 37.65], [-5.85, 6.34, 37.62], [-6.64, 5.13, 35.38], [-2.44, 7.61, 35.49], [-3.49, 5.97, 33.8], [-5.93, 6.22, 33.12], [-0.11, 3.48, 50.11], [-2.54, 3.72, 50.86], [-3.24, 2.64, 48.57], [0.96, 5.12, 48.45], [0.15, 3.86, 46.29], [-2.45, 3.85, 46.34], [-3.24, 2.62, 44.15], [0.96, 5.11, 44.15], [0.16, 3.87, 41.97], [-2.44, 3.86, 41.97], [-3.24, 2.62, 39.8], [0.96, 5.11, 39.8], [0.15, 3.85, 37.65], [-2.45, 3.84, 37.61], [-3.23, 2.64, 35.37], [0.96, 5.11, 35.49], [-0.1, 3.49, 33.8], [-2.53, 3.71, 33.09]], "relaxed_positions_A": [[-5.95, 4.88, 6.74], [-2.56, 6.91, 6.74], [-0.85, 5.89, 8.24], [-4.25, 3.4, 9.14], [-2.55, 5.89, 10.0], [-2.55, 8.38, 10.9], [-0.85, 7.36, 12.39], [-4.25, 4.4, 12.41], [-2.55, 6.02, 15.45], [-2.55, 8.05, 15.47], [-0.85, 7.02, 16.96], [-4.25, 4.53, 17.86], [-2.55, 7.02, 18.74], [-5.96, 4.53, 19.63], [-4.25, 3.51, 21.12], [-0.85, 5.53, 21.15], [-2.55, 7.16, 24.18], [-2.55, 9.18, 24.21], [-4.25, 3.17, 25.7], [-0.85, 5.67, 26.59], [-2.55, 8.16, 27.47], [-2.55, 5.66, 28.36], [-4.26, 4.65, 29.85], [-0.86, 6.68, 29.88], [0.86, 4.88, 6.74], [0.84, 1.92, 6.74], [-4.25, 5.89, 8.24], [-4.25, 8.39, 9.14], [-5.95, 5.89, 10.0], [0.85, 3.39, 10.9], [-4.25, 7.36, 12.39], [2.55, 4.4, 12.41], [-5.96, 6.02, 15.45], [0.85, 3.06, 15.47], [-4.25, 7.02, 16.96], [2.55, 4.53, 17.86], [0.85, 2.03, 18.74], [0.85, 4.53, 19.63], [-4.25, 8.49, 21.12], [-4.25, 5.53, 21.15], [0.85, 2.17, 24.18], [0.85, 4.2, 24.21], [-4.25, 8.16, 25.7], [-4.25, 5.67, 26.59], [0.85, 3.17, 27.47], [-5.96, 5.67, 28.36], [2.55, 4.66, 29.88], [-4.24, 6.68, 29.86], [-2.55, 4.88, 6.74], [-2.56, 1.92, 6.74], [-0.85, 0.9, 8.24], [-0.85, 3.4, 9.14], [0.85, 5.89, 10.0], [-2.55, 3.39, 10.9], [-0.85, 2.37, 12.39], [-0.85, 4.4, 12.41], [0.85, 6.02, 15.45], [-2.55, 3.06, 15.47], [-0.85, 2.03, 16.96], [-0.85, 4.53, 17.86], [-2.55, 2.03, 18.74], [-2.55, 4.53, 19.63], [-0.85, 3.51, 21.12], [2.55, 5.53, 21.15], [-2.55, 2.17, 24.18], [-2.55, 4.2, 24.21], [-0.85, 3.17, 25.7], [-0.85, 0.68, 26.59], [-2.55, 3.17, 27.47], [0.85, 5.67, 28.36], [-0.84, 4.64, 29.85], [-0.85, 1.7, 29.85], [-3.52, 5.97, 50.13], [-5.95, 6.21, 50.88], [-6.65, 5.13, 48.59], [-2.45, 7.61, 48.46], [-3.26, 6.35, 46.3], [-5.86, 6.33, 46.35], [-6.65, 5.11, 44.16], [-2.45, 7.59, 44.16], [-3.25, 6.35, 41.99], [-5.85, 6.35, 41.99], [-6.65, 5.11, 39.81], [-2.45, 7.59, 39.81], [-3.25, 6.34, 37.66], [-5.86, 6.33, 37.62], [-6.64, 5.13, 35.39], [-2.44, 7.6, 35.5], [-3.48, 5.97, 33.81], [-5.93, 6.21, 33.12], [-0.12, 3.47, 50.13], [-2.55, 3.72, 50.88], [-3.24, 2.64, 48.59], [0.96, 5.11, 48.46], [0.15, 3.85, 46.3], [-2.46, 3.84, 46.35], [-3.25, 2.61, 44.16], [0.96, 5.1, 44.16], [0.16, 3.86, 41.99], [-2.45, 3.85, 41.99], [-3.25, 2.61, 39.81], [0.96, 5.1, 39.81], [0.15, 3.85, 37.66], [-2.45, 3.84, 37.62], [-3.23, 2.64, 35.37], [0.96, 5.11, 35.5], [-0.09, 3.49, 33.81], [-2.53, 3.71, 33.08]], "largest_force_eV_per_A": 0.01}, "run_times": ["structure search with the learned potential PET-MAD and D3 (108 atoms): 101 s on 16 vCPUs (AMD EPYC).", "r²SCAN+rVV10 potentials and edges of a bulk crystal in our DFT code, 2 runs (2 to 8 atoms): 4 s each on 16 vCPUs (AMD EPYC).", "HSE06 band edges of a bulk crystal in our DFT code, 2 runs (2 to 8 atoms): 6 to 26 s each on 16 vCPUs (AMD EPYC, Intel Xeon).", "r²SCAN+rVV10 relaxation of a slab in our DFT code, 3 runs (36 to 108 atoms): 44 to 301 s each on 16 vCPUs (Intel Xeon).", "r²SCAN+rVV10 single point of a slab in our DFT code, 3 runs (36 to 108 atoms): 40 to 200 s each on 16 vCPUs (Intel Xeon)."]}